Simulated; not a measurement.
{"series": "Thermal ALD from Ni(EtCp)2 and Al(CH3)3", "what_changes": "the film or its face", "about": "These values are gathered from the members' own records, and the series may have further members that aren't given here. A pair of members is compared in the methods that have both. The methods disagree on it if two put it in opposite orders, each by more than any stated margin, and it's otherwise too close to tell if one is within that margin. Signs are counted likewise. A percentage is null where the mean size is within the margin. Agreement between methods doesn't show that they're right.", "quantities": [{"quantity": "the lowest temperature at which one dose of the precursor by itself leaves a C atom a nm² in broken ligands, in K", "methods_and_checks": ["Our own mean-field simulations of thermal ALD on one face of the film, every 25 °C from 50 to 650 °C, with rate constants from plane-wave DFT: rev-vdW-DF2's structures and vibrations, and each functional's single points. Doses are 10 Pa of the precursor for 2 s and 100 Pa of each co-reactant for 10 s. optB88-vdW is close kin to rev-vdW-DF2, and RPBE has no dispersion, which can give a molecule a false barrier to landing. The model has only the film's own surface and buries free carbon only where a quantity says so, so it can miss the decomposition that ends a real window. It assumes that by-products never return, so that an uphill cycle can run, that a dose of Si or B limits itself, and that just one layer of a compound film can react in a cycle, and mixes freely. It also assumes that H and a co-reactant's own species don't crowd the precursor's, though in DFT's layers they do. Many windows rest on that, so a note gives rev-vdW-DF2's value with shared crowding where it differs. Each cycle has its own list of steps, whose choice can change a carbon-bearing precursor's growth hundreds of times, and decide whether there is any. A full layer can jam, since a step's products need their whole size in it, which can give a false lack of growth. Growth can be very sensitive to those sizes: making one residue 7% smaller cut one cycle's a hundredfold, and giving fragments that differ only in H their own sizes, in place of one, moved some onsets by over 200 K, in several functionals alike. Growth counts as the film's where it's near its composition, the precursor doesn't go on depositing with its residues, and no one foreign solid stays favoured, with over one atom a nm² of its foreign elements on the face, through all the doses (in unlimited growth, the precursor's) of the last cycle, or of most of the last ones where they swing. One usually is after some dose, so a real film may be impure. Growth doesn't count as self-limited where a longer dose of the precursor, or of a co-reactant with Al or Zn, was found to raise the deposit steeply, to several layers. All four functionals put every checked deposition from a halide, a carbonyl or RuO4 too far uphill, by about half of its enthalpy's mean size, so a lack of growth, or etching, may be false even where they agree. This model missed our pass mark against published processes (70% of each outcome right, and temperatures within 50 K, better than guessing their median and 75% in order). So did an earlier version, whose cases guided its changes. It ran at its own doses, on flat faces, and is fitted to no case, but wasn't built blind to any. Growth counted, self-limited or not, at any temperature that the paper tried, unless one foreign solid stayed favoured. The figures are rev-vdW-DF2's. Its new cases are too few for a pass. Of 6 processes that grew the metal, it grew it in 3, but all of those are just old cases with one more dose. In 6 that grew an oxide or a nitride, it grew no metal, but nothing else either. For 7 precursors, its temperatures of decomposition were a mean 219 K from the published ones (42% of the absolute temperature; +162 K with its sign), or 120 K (23%; +40 K) if their carbon can become graphite, against 85 K for guessing their median. Many of the published ones are only upper bounds, and one is disputed. On the old cases, which are no test of the changes, it grew the metal in 19 of the 24 that did (RPBE in 4, and rev-vdW-DF2 in 2 if every adsorbate crowds every other), and wrongly in 3 of the 11 that didn't. It was off by 78 K (16%; +58 K) in 18 lowest reported temperatures of growth, against 47 K for guessing, and by 267 K (50%; +255 K) in 8 of decomposition, or 126 K (24%; +37 K) with graphite, against 86 K. Temperatures outside 50 to 650 °C count as those ends, and without graphite 9 of the 15 precursors didn't decompose below 650 °C. Most of the processes that grew the metal burn the ligands of Ru, Rh or Ir, and none confirms the model's growth from a chloride, or of a silicide or an aluminide. The model also missed our pass mark on published processes for Co, Cu, Ni, Pt, W and four nitrides, with no silicide or aluminide among them. They were listed beforehand, but the model was then changed after runs on closely related cycles, and a few weren't calculated. In rev-vdW-DF2 it grew the metal in 13 of 15 that did (7 if every adsorbate crowds every other, and 4 in RPBE), though two of those were only a Cu precursor's own decomposition. The count stayed at 13 until more of nitrogen's steps were added, which made it 14, but that came after these results had been seen, so the gain is no test. It grew the metal in just 2 of 12 more that had been set aside as poorer tests. It grew a conducting nitride in 2 of 10 that did, and only from 450 °C. Of 28 that gave an oxide, another nitride or nothing, it wrongly grew the conductor in 11 (4 with that crowding), and nothing in 14. With O₂ or O₃ as the only co-reactant, all 12 processes of Co, Cu, Ni and W really gave oxides, but it gave the metal in 7. It was off by a mean 122 K (23% of the absolute temperature; +89 K with its sign) in 11 lowest reported temperatures of growth, most of all on the nitrides, against 79 K for guessing their median. In 11 temperatures of decomposition, many only bounds and none on Cu or Ni, it was off by 264 K (51%; +264 K), or 135 K (26%; +84 K) with graphite, against 66 K. Those figures count as 650 °C the 2 that didn't grow below that, and the 7 that didn't decompose (1 with graphite)."], "members": [{"member": "NiAl(100)", "note": "Perhaps lower in rev-vdW-DF2, r²SCAN+rVV10, optB88-vdW and RPBE. The precursor's carbon has no sink in the model's main runs, so any that stays shuts the face, and limits the growth by assumption. A lack of deposition by the precursor alone, or a window's upper end, is therefore no sign that it's stable. In the other limit, if its carbon can also become graphite with no barrier, which may be too easy, the precursor alone first goes on depositing at 400 °C in rev-vdW-DF2. Only bare C atoms and chains become graphite, so any other fragments can jam the face, and delay that by over 100 K. Near or below the simulated amounts of C*, DFT's layers rebuild the face or react, so their saturation is unsure, and a real face may go on reacting.", "rev-vdW-DF2": 323.0, "r²SCAN+rVV10": 323.0, "optB88-vdW": 323.0, "RPBE": 323.0}, {"member": "NiAl(110)", "note": "None up to 923 K in rev-vdW-DF2 and RPBE. Perhaps lower in r²SCAN+rVV10. Any metal from the precursor by itself grows at this compound face's rates, though it would soon cover the face, so such growth may be false. The precursor's carbon has no sink in the model's main runs, so any that stays shuts the face, and limits the growth by assumption. A lack of deposition by the precursor alone, or a window's upper end, is therefore no sign that it's stable. In the other limit, if its carbon can also become graphite with no barrier, which may be too easy, the precursor alone first goes on depositing at 225 °C in rev-vdW-DF2. Only bare C atoms and chains become graphite, so any other fragments can jam the face, and delay that by over 100 K.", "r²SCAN+rVV10": 323.0, "optB88-vdW": 498.0}, {"member": "Ni₂Al₃(10-11)", "note": "None up to 923 K in RPBE. Perhaps lower in rev-vdW-DF2 and optB88-vdW. The precursor's carbon has no sink in the model's main runs, so any that stays shuts the face, and limits the growth by assumption. A lack of deposition by the precursor alone, or a window's upper end, is therefore no sign that it's stable. In the other limit, if its carbon can also become graphite with no barrier, which may be too easy, the precursor alone first goes on depositing at 400 °C in rev-vdW-DF2. Only bare C atoms and chains become graphite, so any other fragments can jam the face, and delay that by over 100 K. Near or below the simulated amounts of C*, DFT's layers rebuild the face or react, so their saturation is unsure, and a real face may go on reacting.", "rev-vdW-DF2": 323.0, "r²SCAN+rVV10": 348.0, "optB88-vdW": 323.0}], "agreement": {"margin": 25.0, "all methods but RPBE": {"on_each_member's_sign": {"agree": 3, "disagree": 0}, "on_each_pair's_order": {"agree": 0, "disagree": 0, "too_close_to_tell": 3}}, "all methods": {"on_each_member's_sign": {"agree": 3, "disagree": 0}, "on_each_pair's_order": {"agree": 0, "disagree": 0, "too_close_to_tell": 3}}, "optB88-vdW against r²SCAN+rVV10": {"on_each_member's_sign": {"agree": 3, "disagree": 0}, "on_each_pair's_order": {"agree": 0, "disagree": 0, "too_close_to_tell": 3}, "mean_difference": 50.0, "mean_absolute_difference_as_percent_of_the_mean_size": 20.1, "mean_absolute_difference_in_changes_between_members_as_percent_of_their_mean_size": null}, "rev-vdW-DF2 against r²SCAN+rVV10": {"on_each_member's_sign": {"agree": 2, "disagree": 0}, "on_each_pair's_order": {"agree": 0, "disagree": 0, "too_close_to_tell": 1}, "mean_difference": -12.5, "mean_absolute_difference_as_percent_of_the_mean_size": 3.7, "mean_absolute_difference_in_changes_between_members_as_percent_of_their_mean_size": null}}}, {"quantity": "the lowest temperature at which the precursor by itself goes on depositing if its carbon can also become graphite with no barrier, in K", "methods_and_checks": ["Our own mean-field simulations of thermal ALD on one face of the film, every 25 °C from 50 to 650 °C, with rate constants from plane-wave DFT: rev-vdW-DF2's structures and vibrations, and each functional's single points. Doses are 10 Pa of the precursor for 2 s and 100 Pa of each co-reactant for 10 s. optB88-vdW is close kin to rev-vdW-DF2, and RPBE has no dispersion, which can give a molecule a false barrier to landing. The model has only the film's own surface and buries free carbon only where a quantity says so, so it can miss the decomposition that ends a real window. It assumes that by-products never return, so that an uphill cycle can run, that a dose of Si or B limits itself, and that just one layer of a compound film can react in a cycle, and mixes freely. It also assumes that H and a co-reactant's own species don't crowd the precursor's, though in DFT's layers they do. Many windows rest on that, so a note gives rev-vdW-DF2's value with shared crowding where it differs. Each cycle has its own list of steps, whose choice can change a carbon-bearing precursor's growth hundreds of times, and decide whether there is any. A full layer can jam, since a step's products need their whole size in it, which can give a false lack of growth. Growth can be very sensitive to those sizes: making one residue 7% smaller cut one cycle's a hundredfold, and giving fragments that differ only in H their own sizes, in place of one, moved some onsets by over 200 K, in several functionals alike. Growth counts as the film's where it's near its composition, the precursor doesn't go on depositing with its residues, and no one foreign solid stays favoured, with over one atom a nm² of its foreign elements on the face, through all the doses (in unlimited growth, the precursor's) of the last cycle, or of most of the last ones where they swing. One usually is after some dose, so a real film may be impure. Growth doesn't count as self-limited where a longer dose of the precursor, or of a co-reactant with Al or Zn, was found to raise the deposit steeply, to several layers. All four functionals put every checked deposition from a halide, a carbonyl or RuO4 too far uphill, by about half of its enthalpy's mean size, so a lack of growth, or etching, may be false even where they agree. This model missed our pass mark against published processes (70% of each outcome right, and temperatures within 50 K, better than guessing their median and 75% in order). So did an earlier version, whose cases guided its changes. It ran at its own doses, on flat faces, and is fitted to no case, but wasn't built blind to any. Growth counted, self-limited or not, at any temperature that the paper tried, unless one foreign solid stayed favoured. The figures are rev-vdW-DF2's. Its new cases are too few for a pass. Of 6 processes that grew the metal, it grew it in 3, but all of those are just old cases with one more dose. In 6 that grew an oxide or a nitride, it grew no metal, but nothing else either. For 7 precursors, its temperatures of decomposition were a mean 219 K from the published ones (42% of the absolute temperature; +162 K with its sign), or 120 K (23%; +40 K) if their carbon can become graphite, against 85 K for guessing their median. Many of the published ones are only upper bounds, and one is disputed. On the old cases, which are no test of the changes, it grew the metal in 19 of the 24 that did (RPBE in 4, and rev-vdW-DF2 in 2 if every adsorbate crowds every other), and wrongly in 3 of the 11 that didn't. It was off by 78 K (16%; +58 K) in 18 lowest reported temperatures of growth, against 47 K for guessing, and by 267 K (50%; +255 K) in 8 of decomposition, or 126 K (24%; +37 K) with graphite, against 86 K. Temperatures outside 50 to 650 °C count as those ends, and without graphite 9 of the 15 precursors didn't decompose below 650 °C. Most of the processes that grew the metal burn the ligands of Ru, Rh or Ir, and none confirms the model's growth from a chloride, or of a silicide or an aluminide. The model also missed our pass mark on published processes for Co, Cu, Ni, Pt, W and four nitrides, with no silicide or aluminide among them. They were listed beforehand, but the model was then changed after runs on closely related cycles, and a few weren't calculated. In rev-vdW-DF2 it grew the metal in 13 of 15 that did (7 if every adsorbate crowds every other, and 4 in RPBE), though two of those were only a Cu precursor's own decomposition. The count stayed at 13 until more of nitrogen's steps were added, which made it 14, but that came after these results had been seen, so the gain is no test. It grew the metal in just 2 of 12 more that had been set aside as poorer tests. It grew a conducting nitride in 2 of 10 that did, and only from 450 °C. Of 28 that gave an oxide, another nitride or nothing, it wrongly grew the conductor in 11 (4 with that crowding), and nothing in 14. With O₂ or O₃ as the only co-reactant, all 12 processes of Co, Cu, Ni and W really gave oxides, but it gave the metal in 7. It was off by a mean 122 K (23% of the absolute temperature; +89 K with its sign) in 11 lowest reported temperatures of growth, most of all on the nitrides, against 79 K for guessing their median. In 11 temperatures of decomposition, many only bounds and none on Cu or Ni, it was off by 264 K (51%; +264 K), or 135 K (26%; +84 K) with graphite, against 66 K. Those figures count as 650 °C the 2 that didn't grow below that, and the 7 that didn't decompose (1 with graphite)."], "members": [{"member": "NiAl(100)", "note": "No temperature can be given in RPBE. With shared crowding, none. The precursor's carbon has no sink in the model's main runs, so any that stays shuts the face, and limits the growth by assumption. A lack of deposition by the precursor alone, or a window's upper end, is therefore no sign that it's stable. In the other limit, if its carbon can also become graphite with no barrier, which may be too easy, the precursor alone first goes on depositing at 400 °C in rev-vdW-DF2. Only bare C atoms and chains become graphite, so any other fragments can jam the face, and delay that by over 100 K. Near or below the simulated amounts of C*, DFT's layers rebuild the face or react, so their saturation is unsure, and a real face may go on reacting.", "rev-vdW-DF2": 673.0, "r²SCAN+rVV10": 723.0, "optB88-vdW": 673.0}, {"member": "NiAl(110)", "note": "No temperature can be given in RPBE. Any metal from the precursor by itself grows at this compound face's rates, though it would soon cover the face, so such growth may be false. The precursor's carbon has no sink in the model's main runs, so any that stays shuts the face, and limits the growth by assumption. A lack of deposition by the precursor alone, or a window's upper end, is therefore no sign that it's stable. In the other limit, if its carbon can also become graphite with no barrier, which may be too easy, the precursor alone first goes on depositing at 225 °C in rev-vdW-DF2. Only bare C atoms and chains become graphite, so any other fragments can jam the face, and delay that by over 100 K.", "rev-vdW-DF2": 498.0, "r²SCAN+rVV10": 623.0, "optB88-vdW": 523.0}, {"member": "Ni₂Al₃(10-11)", "note": "No temperature can be given in RPBE. With shared crowding, none. The precursor's carbon has no sink in the model's main runs, so any that stays shuts the face, and limits the growth by assumption. A lack of deposition by the precursor alone, or a window's upper end, is therefore no sign that it's stable. In the other limit, if its carbon can also become graphite with no barrier, which may be too easy, the precursor alone first goes on depositing at 400 °C in rev-vdW-DF2. Only bare C atoms and chains become graphite, so any other fragments can jam the face, and delay that by over 100 K. Near or below the simulated amounts of C*, DFT's layers rebuild the face or react, so their saturation is unsure, and a real face may go on reacting.", "rev-vdW-DF2": 673.0, "r²SCAN+rVV10": 723.0, "optB88-vdW": 673.0}], "agreement": {"margin": 25.0, "all methods": {"on_each_member's_sign": {"agree": 3, "disagree": 0}, "on_each_pair's_order": {"agree": 2, "disagree": 0, "too_close_to_tell": 1}}, "r²SCAN+rVV10 against rev-vdW-DF2": {"on_each_member's_sign": {"agree": 3, "disagree": 0}, "on_each_pair's_order": {"agree": 2, "disagree": 0, "too_close_to_tell": 1}, "mean_difference": 75.0, "mean_absolute_difference_as_percent_of_the_mean_size": 12.2, "mean_absolute_difference_in_changes_between_members_as_percent_of_their_mean_size": 42.9}, "optB88-vdW against rev-vdW-DF2": {"on_each_member's_sign": {"agree": 3, "disagree": 0}, "on_each_pair's_order": {"agree": 2, "disagree": 0, "too_close_to_tell": 1}, "mean_difference": 8.33, "mean_absolute_difference_as_percent_of_the_mean_size": 1.4, "mean_absolute_difference_in_changes_between_members_as_percent_of_their_mean_size": 14.3}}}, {"quantity": "the width of the film's window of self-limited growth up to 400 °C, in K (25 for each temperature in it)", "methods_and_checks": ["Our own mean-field simulations of thermal ALD on one face of the film, every 25 °C from 50 to 650 °C, with rate constants from plane-wave DFT: rev-vdW-DF2's structures and vibrations, and each functional's single points. Doses are 10 Pa of the precursor for 2 s and 100 Pa of each co-reactant for 10 s. optB88-vdW is close kin to rev-vdW-DF2, and RPBE has no dispersion, which can give a molecule a false barrier to landing. The model has only the film's own surface and buries free carbon only where a quantity says so, so it can miss the decomposition that ends a real window. It assumes that by-products never return, so that an uphill cycle can run, that a dose of Si or B limits itself, and that just one layer of a compound film can react in a cycle, and mixes freely. It also assumes that H and a co-reactant's own species don't crowd the precursor's, though in DFT's layers they do. Many windows rest on that, so a note gives rev-vdW-DF2's value with shared crowding where it differs. Each cycle has its own list of steps, whose choice can change a carbon-bearing precursor's growth hundreds of times, and decide whether there is any. A full layer can jam, since a step's products need their whole size in it, which can give a false lack of growth. Growth can be very sensitive to those sizes: making one residue 7% smaller cut one cycle's a hundredfold, and giving fragments that differ only in H their own sizes, in place of one, moved some onsets by over 200 K, in several functionals alike. Growth counts as the film's where it's near its composition, the precursor doesn't go on depositing with its residues, and no one foreign solid stays favoured, with over one atom a nm² of its foreign elements on the face, through all the doses (in unlimited growth, the precursor's) of the last cycle, or of most of the last ones where they swing. One usually is after some dose, so a real film may be impure. Growth doesn't count as self-limited where a longer dose of the precursor, or of a co-reactant with Al or Zn, was found to raise the deposit steeply, to several layers. All four functionals put every checked deposition from a halide, a carbonyl or RuO4 too far uphill, by about half of its enthalpy's mean size, so a lack of growth, or etching, may be false even where they agree. This model missed our pass mark against published processes (70% of each outcome right, and temperatures within 50 K, better than guessing their median and 75% in order). So did an earlier version, whose cases guided its changes. It ran at its own doses, on flat faces, and is fitted to no case, but wasn't built blind to any. Growth counted, self-limited or not, at any temperature that the paper tried, unless one foreign solid stayed favoured. The figures are rev-vdW-DF2's. Its new cases are too few for a pass. Of 6 processes that grew the metal, it grew it in 3, but all of those are just old cases with one more dose. In 6 that grew an oxide or a nitride, it grew no metal, but nothing else either. For 7 precursors, its temperatures of decomposition were a mean 219 K from the published ones (42% of the absolute temperature; +162 K with its sign), or 120 K (23%; +40 K) if their carbon can become graphite, against 85 K for guessing their median. Many of the published ones are only upper bounds, and one is disputed. On the old cases, which are no test of the changes, it grew the metal in 19 of the 24 that did (RPBE in 4, and rev-vdW-DF2 in 2 if every adsorbate crowds every other), and wrongly in 3 of the 11 that didn't. It was off by 78 K (16%; +58 K) in 18 lowest reported temperatures of growth, against 47 K for guessing, and by 267 K (50%; +255 K) in 8 of decomposition, or 126 K (24%; +37 K) with graphite, against 86 K. Temperatures outside 50 to 650 °C count as those ends, and without graphite 9 of the 15 precursors didn't decompose below 650 °C. Most of the processes that grew the metal burn the ligands of Ru, Rh or Ir, and none confirms the model's growth from a chloride, or of a silicide or an aluminide. The model also missed our pass mark on published processes for Co, Cu, Ni, Pt, W and four nitrides, with no silicide or aluminide among them. They were listed beforehand, but the model was then changed after runs on closely related cycles, and a few weren't calculated. In rev-vdW-DF2 it grew the metal in 13 of 15 that did (7 if every adsorbate crowds every other, and 4 in RPBE), though two of those were only a Cu precursor's own decomposition. The count stayed at 13 until more of nitrogen's steps were added, which made it 14, but that came after these results had been seen, so the gain is no test. It grew the metal in just 2 of 12 more that had been set aside as poorer tests. It grew a conducting nitride in 2 of 10 that did, and only from 450 °C. Of 28 that gave an oxide, another nitride or nothing, it wrongly grew the conductor in 11 (4 with that crowding), and nothing in 14. With O₂ or O₃ as the only co-reactant, all 12 processes of Co, Cu, Ni and W really gave oxides, but it gave the metal in 7. It was off by a mean 122 K (23% of the absolute temperature; +89 K with its sign) in 11 lowest reported temperatures of growth, most of all on the nitrides, against 79 K for guessing their median. In 11 temperatures of decomposition, many only bounds and none on Cu or Ni, it was off by 264 K (51%; +264 K), or 135 K (26%; +84 K) with graphite, against 66 K. Those figures count as 650 °C the 2 that didn't grow below that, and the 7 that didn't decompose (1 with graphite)."], "members": [{"member": "NiAl(100)", "note": "The precursor's carbon has no sink in the model's main runs, so any that stays shuts the face, and limits the growth by assumption. A lack of deposition by the precursor alone, or a window's upper end, is therefore no sign that it's stable. In the other limit, if its carbon can also become graphite with no barrier, which may be too easy, the precursor alone first goes on depositing at 400 °C in rev-vdW-DF2. Only bare C atoms and chains become graphite, so any other fragments can jam the face, and delay that by over 100 K. Near or below the simulated amounts of C*, DFT's layers rebuild the face or react, so their saturation is unsure, and a real face may go on reacting.", "rev-vdW-DF2": 0.0, "r²SCAN+rVV10": 0.0, "optB88-vdW": 0.0, "RPBE": 0.0}, {"member": "NiAl(110)", "note": "Any metal from the precursor by itself grows at this compound face's rates, though it would soon cover the face, so such growth may be false. The precursor's carbon has no sink in the model's main runs, so any that stays shuts the face, and limits the growth by assumption. A lack of deposition by the precursor alone, or a window's upper end, is therefore no sign that it's stable. In the other limit, if its carbon can also become graphite with no barrier, which may be too easy, the precursor alone first goes on depositing at 225 °C in rev-vdW-DF2. Only bare C atoms and chains become graphite, so any other fragments can jam the face, and delay that by over 100 K.", "rev-vdW-DF2": 0.0, "r²SCAN+rVV10": 0.0, "optB88-vdW": 0.0, "RPBE": 0.0}, {"member": "Ni₂Al₃(10-11)", "note": "The precursor's carbon has no sink in the model's main runs, so any that stays shuts the face, and limits the growth by assumption. A lack of deposition by the precursor alone, or a window's upper end, is therefore no sign that it's stable. In the other limit, if its carbon can also become graphite with no barrier, which may be too easy, the precursor alone first goes on depositing at 400 °C in rev-vdW-DF2. Only bare C atoms and chains become graphite, so any other fragments can jam the face, and delay that by over 100 K. Near or below the simulated amounts of C*, DFT's layers rebuild the face or react, so their saturation is unsure, and a real face may go on reacting.", "rev-vdW-DF2": 0.0, "r²SCAN+rVV10": 0.0, "optB88-vdW": 0.0, "RPBE": 0.0}], "agreement": {"margin": 25.0, "all methods but RPBE": {"on_each_member's_sign": {"agree": 0, "disagree": 0, "too_close_to_tell": 3}, "on_each_pair's_order": {"agree": 0, "disagree": 0, "too_close_to_tell": 3}}, "all methods": {"on_each_member's_sign": {"agree": 0, "disagree": 0, "too_close_to_tell": 3}, "on_each_pair's_order": {"agree": 0, "disagree": 0, "too_close_to_tell": 3}}, "r²SCAN+rVV10 against rev-vdW-DF2": {"on_each_member's_sign": {"agree": 0, "disagree": 0, "too_close_to_tell": 3}, "on_each_pair's_order": {"agree": 0, "disagree": 0, "too_close_to_tell": 3}, "mean_difference": 0.0, "mean_absolute_difference_as_percent_of_the_mean_size": null, "mean_absolute_difference_in_changes_between_members_as_percent_of_their_mean_size": null}, "optB88-vdW against rev-vdW-DF2": {"on_each_member's_sign": {"agree": 0, "disagree": 0, "too_close_to_tell": 3}, "on_each_pair's_order": {"agree": 0, "disagree": 0, "too_close_to_tell": 3}, "mean_difference": 0.0, "mean_absolute_difference_as_percent_of_the_mean_size": null, "mean_absolute_difference_in_changes_between_members_as_percent_of_their_mean_size": null}, "RPBE against rev-vdW-DF2": {"on_each_member's_sign": {"agree": 0, "disagree": 0, "too_close_to_tell": 3}, "on_each_pair's_order": {"agree": 0, "disagree": 0, "too_close_to_tell": 3}, "mean_difference": 0.0, "mean_absolute_difference_as_percent_of_the_mean_size": null, "mean_absolute_difference_in_changes_between_members_as_percent_of_their_mean_size": null}}}]}